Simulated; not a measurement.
{"subject": "Segregation of Al to the Σ7 (321)[-111] symmetric tilt boundary of Cu (fcc)", "series": ["Guests at the Σ7 (321)[-111] symmetric tilt boundary of Cu (fcc), in which the guest changes", "Al at the grain boundaries of Cu (fcc), in which the boundary changes", "Al at the Σ7 (321)[-111] symmetric tilt boundary of fcc metals, in which the host changes"], "method": "Plane-wave PAW r²SCAN, at a cutoff of 450 eV, with no spin–orbit coupling, zero-point energy or entropy. The periodic cell has 200 sites and one guest for every 0.96 nm² of the boundary, 9.1 Å from its images. Its size is fixed, and its second boundary, whose atoms are held, is 12.2 Å away. The learned potential PET-MAD proposed forms at the boundary from 30 starts. r²SCAN relaxed 7 of those forms, mostly the likeliest to be lowest. The perfect crystal, in a cell of 108 sites, was searched likewise. The starts had the guest both on sites and in holes, and an atom that it replaces goes to the perfect crystal. A guest beside a vacancy wasn't tried, and a large one may lie lower there. Relaxations ran to 0.015 eV/Å, looser than the program's default, on 4 k-points with a Gaussian smearing of 0.25 eV. Each energy is a single point on 26 k-points, at a smearing of 0.15 eV, with a search for lower electronic states, extrapolated to no smearing. In those the program solves a few k-points and interpolates to the rest, which isn't its default, and the search's trials take a coarser mesh. The other cells' meshes are about as dense. The other methods are such single points on r²SCAN's lowest structures, scaled to their own volume of Cu: PBEsol (360 eV, lengths × 0.9964) and RPBE (360 eV, lengths × 1.0269). Neighbours are an element's atoms up to 1.25 times as far as its nearest. A segregation energy is a form's energy less that of the guest's lowest form in the perfect crystal, so a negative one means that the boundary binds it. Whether the guest would dissolve or precipitate isn't tested.", "known_errors": "In our tests on 14 cases in metals, twice the area moved the lowest segregation energy by 0.04 eV on average (6% of the mean size, and at most 0.20 eV), and the change in the work of separation by 0.05 eV on average (5% of the mean size, and at most 0.39 eV). Harder searches on other potentials found a form over 0.05 eV lower, in the bulk or at the boundary, in none of 40 random cases, and on the faces in 1 of 40.", "lab_check": "This sort missed its lab check, of segregation energies in metals. Differences between guests' enthalpies in one metal were off by 0.43 eV, or 139% of their measured size. The median of three of our higher-energy boundaries stood for a polycrystal. Ours is the lowest site's energy at 0 K, while a measurement is made hot, and averages over many sites.", "clean_boundary": {"method": "r²SCAN", "crystal": "fcc", "sigma": 7, "disorientation_deg": 38.21, "energy_J_m2": 0.951, "excess_volume_A": 0.25, "work_of_separation_J_m2": 2.79, "roomiest_hole_radius_A": 1.97, "roomiest_hole_radius_in_the_bulk_A": 1.79, "repeat_in_coincidence_cells": 1, "found_by": "A search of 1,609 trials on interatomic potentials, ranked by the learned PET-MAD, varied the grains' slide, the boundary's number of atoms and its repeat, at the crystal's composition. r²SCAN relaxed the lowest candidates, and this is the lowest of those that ended soundly, or the simplest that ties with it."}, "in_the_perfect_crystal": [{"form": "in place of Cu", "r²SCAN": {"site_without_the_guest": {"neighbours": "12 Cu at a mean 2.53 Å", "Voronoi_volume_A3": 11.4}, "guest_to_neighbours_A": {"Cu": [2.54, 2.54, 2.54, 2.54, 2.54, 2.54, 2.54, 2.54, 2.54, 2.54, 2.55, 2.55]}, "guest_Voronoi_volume_A3": 11.7, "largest_move_of_the_host_A": 0.02, "guest_Bader_charge_e": 1.75}}], "at_the_boundary": [{"form": "in place of Cu, 0.8 Å from the plane (the roomiest site)", "such_places_per_nm2": 4.18, "r²SCAN": {"site_without_the_guest": {"neighbours": "12 Cu at a mean 2.64 Å", "Voronoi_volume_A3": 13.2}, "guest_to_neighbours_A": {"Cu": [2.48, 2.57, 2.58, 2.59, 2.6, 2.61, 2.64, 2.67, 2.76, 2.81, 2.88, 2.88, 3.07]}, "guest_Voronoi_volume_A3": 13.5, "largest_move_of_the_host_A": 0.06, "guest_Bader_charge_e": 1.53, "segregation_energy_eV": -0.13}}, {"form": "in place of Cu, 0.5 Å from the plane", "such_places_per_nm2": 4.18, "r²SCAN": {"site_without_the_guest": {"neighbours": "12 Cu at a mean 2.59 Å", "Voronoi_volume_A3": 12.3}, "guest_to_neighbours_A": {"Cu": [2.46, 2.48, 2.49, 2.58, 2.58, 2.6, 2.62, 2.63, 2.63, 2.67, 2.67, 2.85]}, "guest_Voronoi_volume_A3": 12.6, "largest_move_of_the_host_A": 0.05, "guest_Bader_charge_e": 1.64, "segregation_energy_eV": -0.1}}, {"form": "in place of Cu, 1.8 Å from the plane", "such_places_per_nm2": 4.18, "r²SCAN": {"site_without_the_guest": {"neighbours": "12 Cu at a mean 2.59 Å", "Voronoi_volume_A3": 12.4}, "guest_to_neighbours_A": {"Cu": [2.5, 2.5, 2.52, 2.52, 2.57, 2.58, 2.62, 2.64, 2.66, 2.7, 2.76, 2.76, 3.09]}, "guest_Voronoi_volume_A3": 12.6, "largest_move_of_the_host_A": 0.04, "guest_Bader_charge_e": 1.66, "segregation_energy_eV": -0.09}}, {"form": "in place of Cu, 1.1 Å from the plane", "such_places_per_nm2": 4.18, "r²SCAN": {"site_without_the_guest": {"neighbours": "11 Cu at a mean 2.56 Å", "Voronoi_volume_A3": 12.2}, "guest_to_neighbours_A": {"Cu": [2.37, 2.45, 2.46, 2.49, 2.54, 2.6, 2.6, 2.62, 2.66, 2.84, 2.85]}, "guest_Voronoi_volume_A3": 12.6, "largest_move_of_the_host_A": 0.07, "guest_Bader_charge_e": 1.69, "segregation_energy_eV": -0.03}}, {"form": "in place of Cu, 3.0 Å from the plane", "such_places_per_nm2": 4.18, "r²SCAN": {"site_without_the_guest": {"neighbours": "12 Cu at a mean 2.55 Å", "Voronoi_volume_A3": 11.7}, "guest_to_neighbours_A": {"Cu": [2.46, 2.5, 2.51, 2.52, 2.55, 2.58, 2.58, 2.59, 2.61, 2.62, 2.64, 2.74]}, "guest_Voronoi_volume_A3": 12.0, "largest_move_of_the_host_A": 0.07, "guest_Bader_charge_e": 1.7, "segregation_energy_eV": 0.0}}, {"form": "in place of Cu, 0.7 Å from the plane", "such_places_per_nm2": 4.18, "r²SCAN": {"site_without_the_guest": {"neighbours": "11 Cu at a mean 2.52 Å", "Voronoi_volume_A3": 11.8}, "guest_to_neighbours_A": {"Cu": [2.38, 2.46, 2.47, 2.48, 2.49, 2.51, 2.52, 2.55, 2.61, 2.68, 2.81]}, "guest_Voronoi_volume_A3": 12.1, "largest_move_of_the_host_A": 0.04, "guest_Bader_charge_e": 1.72, "segregation_energy_eV": 0.0}}, {"form": "in place of Cu, 0.4 Å from the plane (the tightest site)", "such_places_per_nm2": 4.18, "r²SCAN": {"site_without_the_guest": {"neighbours": "10 Cu at a mean 2.47 Å", "Voronoi_volume_A3": 11.3}, "guest_to_neighbours_A": {"Cu": [2.33, 2.37, 2.37, 2.43, 2.45, 2.47, 2.49, 2.51, 2.63, 2.8]}, "guest_Voronoi_volume_A3": 11.6, "largest_move_of_the_host_A": 0.04, "guest_Bader_charge_e": 1.74, "segregation_energy_eV": 0.08}}], "lowest_form": {"segregation_energy_eV": {"r²SCAN": -0.13, "PBEsol": -0.18, "RPBE": -0.07}, "agreement": "The methods agree on the sign. In r²SCAN, PBEsol and RPBE the boundary binds the guest. They span 0.11 eV, or 61% of the largest."}, "cohesion": {"method": "The cell is parted at the weakest cut that was found for the clean boundary (others may be as weak) by 13 Å of vacuum, with a dipole correction, and relaxed. The change in the work of separation is the guest's energy on the faces less that in its lowest form at the boundary (Rice and Wang's measure), so a positive one strengthens it and a negative one embrittles it. This is ideal brittle parting, with no plasticity, and it matters only as far as the guest gathers there. r²SCAN relaxed 4 of the potential's forms on the faces.", "lab_check": "This sort passed its lab check, of the sign of a guest's effect on cohesion in metals. Most of those measurements are loose, and the size of the change is unchecked.", "with_the_guest_in_its_lowest_form_on_or_just_under_either_face": {"form": "in place of Cu, 0.7 Å beneath the outermost plane of a face, though open to the vacuum", "r²SCAN": {"site_without_the_guest": {"neighbours": "9 Cu at a mean 2.51 Å"}, "guest_to_neighbours_A": {"Cu": [2.46, 2.49, 2.52, 2.53, 2.53, 2.54, 2.64, 2.67, 2.69]}, "largest_move_of_the_host_A": 0.04, "guest_Bader_charge_e": 1.47, "change_in_work_function_eV": 0.01, "segregation_energy_eV": -0.13}, "change_in_work_of_separation_eV_per_guest": {"r²SCAN": 0.0, "PBEsol": 0.03, "RPBE": 0.08}, "at_this_coverage": {"r²SCAN": {"J_m2": 0.0, "percent_of_the_clean_work": 0.0}}, "agreement": "In RPBE it raises the work of separation of the boundary. In r²SCAN and PBEsol the value is within 0.05 eV of zero. They span 0.08 eV, or 100% of the largest."}, "with_the_guest_left_where_that_cut_finds_it": "the same form"}, "structure": {"about": "The lowest form at the boundary, relaxed in r²SCAN, in Å, from the guest outwards. The boundary is normal to z.", "cell": [[8.258, -3.862, 0.0], [8.258, 7.724, 0.0], [0.0, 0.0, 24.392]], "atoms": "Al 0.00 0.00 0.00; Cu -2.17 -1.17 0.30; Cu -2.22 1.28 0.20; Cu 1.97 0.97 -1.36; Cu -0.10 2.40 -0.97; Cu 1.63 0.93 1.80; Cu -0.15 -2.59 0.20; Cu 1.96 -1.48 -0.97; Cu 1.73 -1.49 1.39; Cu -0.34 2.36 1.38; Cu -0.12 -1.70 -2.24; Cu -0.08 0.74 -2.78; Cu -2.15 -0.30 -1.89; Cu -0.47 -1.63 2.56; Cu -0.46 0.78 3.23; Cu 2.00 2.70 0.30; Cu -2.53 -0.24 2.39; Cu -2.18 2.17 -2.23; Cu -2.17 -2.90 -1.36; Cu 1.97 -0.63 -3.30; Cu 1.58 -0.62 3.74; Cu 4.00 1.29 0.19; Cu 4.06 -1.15 0.30; Cu -2.53 2.24 2.57; Cu -2.53 -2.96 1.77; Cu -2.05 3.86 -0.08; Cu 3.68 -0.24 2.39; Cu 4.05 -0.30 -1.89; Cu 1.99 3.57 -1.89; Cu -4.23 0.97 -1.35; Cu -0.08 -4.16 -1.89; Cu -4.25 -1.48 -0.97; Cu 1.98 1.86 -3.73; Cu 1.98 -3.12 -2.77; Cu -0.09 3.23 -3.30; Cu 1.61 3.62 2.39; Cu 1.60 -3.08 3.22; Cu -2.15 -2.00 -3.73; Cu -2.15 0.50 -4.22; Cu -0.46 -4.10 2.39; Cu -0.09 -0.89 -4.68; Cu 1.61 1.89 4.15; Cu -4.48 -1.51 1.38; Cu -0.48 3.25 3.73; Cu -4.59 0.90 1.75; Cu 3.67 2.25 2.56; Cu -0.10 4.83 -1.36; Cu -0.07 -5.03 0.31; Cu 4.02 2.17 -2.23; Cu -0.46 4.76 1.76; Cu -0.48 -0.86 5.10; Cu -2.52 -1.98 4.14; Cu -2.53 0.55 4.67; Cu -0.09 -3.36 -4.22; Cu -4.22 -0.63 -3.30; Cu -0.08 1.58 -5.17; Cu -4.11 -3.86 -0.07; Cu -0.47 -3.31 4.67; Cu 4.04 -2.00 -3.73; Cu -0.46 1.61 5.61; Cu 4.04 0.51 -4.22; Cu 3.68 -1.99 4.13; Cu -4.21 -3.12 -2.78; Cu -2.15 2.97 -4.68; Cu 3.66 0.55 4.67; Cu -4.62 -0.61 3.72; Cu -2.16 -4.49 -3.30; Cu 1.98 -2.29 -5.17; Cu 1.98 0.21 -5.67; Cu -6.18 -0.01 -0.08; Cu 1.60 -2.25 5.61; Cu 1.60 0.24 6.09; Cu -2.55 -4.48 3.73; Cu 1.98 4.37 -4.23; Cu -4.59 -3.08 3.23; Cu -2.54 3.00 5.10; Cu 5.86 2.36 1.38; Cu -2.14 -1.16 -6.12; Cu 6.09 2.39 -0.96; Cu 1.60 4.41 4.67; Cu 5.74 0.78 3.22; Cu 6.11 0.74 -2.77; Cu -6.34 -2.59 0.19; Cu 4.04 2.97 -4.69; Cu -6.31 -1.69 -2.24; Cu 3.65 3.00 5.10; Cu 1.99 2.70 -6.12; Cu -0.08 4.07 -5.67; Cu -4.21 -2.28 -5.17; Cu -2.15 1.32 -6.59; Cu -4.21 0.21 -5.67; Cu -0.09 -2.54 -6.60; Cu -2.15 -3.65 -5.67; Cu -2.53 -1.14 6.53; Cu -0.07 -0.06 -7.11; Cu 1.60 2.73 6.54; Cu -6.66 -1.63 2.56; Cu -0.47 4.10 6.09; Cu 4.05 -1.16 -6.11; Cu -0.47 -2.50 7.03; Cu -2.53 -3.62 6.09; Cu -0.46 -0.04 7.52; Cu 3.66 -1.14 6.53; Cu -4.59 -2.25 5.61; Cu -2.54 1.36 7.03; Cu -4.60 0.24 6.09; Cu 4.04 1.32 -6.60; Cu -6.28 -0.89 -4.69; Cu -0.08 2.39 -7.54; Cu -0.08 -5.03 -6.12; Cu 1.99 -1.48 -7.54; Cu 3.66 1.36 7.03; Cu 6.11 1.58 -5.17; Cu 5.73 1.61 5.61; Cu -0.47 -5.00 6.53; Cu 1.59 -1.43 7.98; Cu -2.13 3.80 -7.11; Cu -0.47 2.43 7.98; Cu 1.97 1.05 -8.07; Cu -6.67 -0.86 5.10; Cu 1.60 -3.90 7.52; Cu 1.59 1.08 8.47; Cu -2.12 -0.31 -8.48; Cu -4.21 -1.48 -7.54; Cu -2.15 -2.81 -8.07; Cu 4.06 3.80 -7.11; Cu 7.81 1.88 4.14; Cu -0.07 -1.71 -8.99; Cu -4.22 1.06 -8.07; Cu 8.17 1.86 -3.73; Cu 3.66 3.83 7.52; Cu -2.53 -0.30 8.90; Cu -2.54 -2.78 8.47; Cu -4.60 -1.43 7.98; Cu 2.01 3.55 -8.48; Cu 4.07 -0.31 -8.48; Cu -0.05 -4.17 -8.48; Cu -0.09 4.92 -8.07; Cu 5.73 -0.04 7.52; Cu -6.28 -2.54 -6.60; Cu -6.26 -0.06 -7.11; Cu -2.14 2.15 -8.99; Cu -0.48 -1.67 9.43; Cu 3.66 -0.30 8.90; Cu -0.07 0.69 -9.65; Cu -4.60 1.08 8.47; Cu 1.60 3.57 8.90; Cu -0.47 4.94 8.47; Cu -0.47 -4.16 8.90; Cu 6.12 2.38 -7.54; Cu -0.45 0.77 9.97; Cu -6.66 -2.50 7.03; Cu -2.54 2.19 9.43; Cu 1.99 -0.69 -9.82; Cu 4.06 2.15 -8.99; Cu 5.72 2.43 7.98; Cu -0.08 3.17 -9.82; Cu 1.99 -3.17 -9.65; Cu 3.65 2.20 9.43; Cu 1.58 -0.63 10.31; Cu 1.61 -3.09 9.97; Cu -4.20 -0.69 -9.82; Cu -2.14 -1.84 -10.43; Cu 1.99 2.03 -10.43; Cu -0.49 3.24 10.31; Cu -4.20 -3.17 -9.65; Cu -2.14 -4.55 -9.82; Cu -2.27 0.57 -10.82; Cu -6.27 -1.71 -8.99; Cu 1.59 1.97 10.85; Cu -2.54 -1.89 10.85; Cu -0.21 -3.30 -10.82; Cu -4.62 -0.63 10.31; Cu 4.05 -1.84 -10.43; Cu -4.58 -3.09 9.97; Cu 6.12 0.69 -9.65; Cu 3.92 0.57 -10.82; Cu -2.53 0.55 11.23; Cu 5.74 0.77 9.96; Cu -2.55 -4.49 10.31; Cu 3.66 -1.89 10.85; Cu -6.67 -1.67 9.43; Cu -0.47 -3.31 11.23; Cu 3.66 0.55 11.23; Cu 1.85 4.43 -10.82; Cu -0.08 -5.70 -10.43; Cu 1.56 0.24 -11.89; Cu -0.43 1.66 -12.01; Cu -0.58 -0.92 12.10; Cu 1.59 4.41 11.23; Cu 1.63 -2.20 -12.01; Cu -0.51 4.10 -11.89; Cu -2.57 -3.63 -11.89; Cu -2.65 2.95 12.10; Cu -4.64 0.24 -11.89; Cu 3.55 2.95 12.10; Cu -4.56 -2.20 -12.01; Cu 5.76 1.66 -12.01; Cu 7.79 1.97 10.85; Cu -6.78 -0.92 12.10"}, "run_times": ["relaxations with the learned potential PET-MAD, which propose the guest's sites, 3 runs (108 to 200 atoms): 96 to 162 s each on 16 vCPUs (AMD EPYC, Intel Xeon).", "r²SCAN relaxation, 4 runs (108 to 109 atoms): 95 to 259 s each on 8 vCPUs (AMD EPYC).", "r²SCAN single point, with a search for lower electronic states, in the DFT code (108 atoms): 354 s on 16 vCPUs (AMD EPYC).", "r²SCAN single point, with a search for lower electronic states, in the DFT code, 5 runs (108 to 200 atoms): 31 to 105 s each on one H200.", "PBEsol stresses of the perfect crystal, for its lattice, in the DFT code (1 atoms): 4 s on 16 vCPUs (AMD EPYC).", "PBEsol single point, with a search for lower electronic states, in the DFT code, 2 runs (108 atoms): 319 to 424 s each on 8 vCPUs (AMD EPYC).", "RPBE stresses of the perfect crystal, for its lattice, in the DFT code (1 atoms): 5 s on 16 vCPUs (AMD EPYC).", "RPBE single point, with a search for lower electronic states, in the DFT code, 2 runs (108 atoms): 466 to 614 s each on 8 vCPUs (AMD EPYC).", "r²SCAN relaxation, 10 runs (200 atoms): 136 to 309 s each on 16 vCPUs (AMD EPYC).", "r²SCAN single point, with a search for lower electronic states, in the DFT code, 7 runs (200 atoms): 620 to 785 s each on 32 vCPUs (AMD EPYC, Intel Xeon).", "PBEsol single point, with a search for lower electronic states, in the DFT code, 4 runs (200 atoms): 28 to 39 s each on one H200.", "RPBE single point, with a search for lower electronic states, in the DFT code, 4 runs (200 atoms): 29 to 41 s each on one H200.", "r²SCAN relaxation, 5 runs (200 to 201 atoms): 12 to 13 s each on one H200."]}